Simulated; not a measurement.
{"series": "Reactions of SiCl(CH3)3, by its Si–Cl, at models of a dielectric's sites", "what_changes": "the site", "about": "These values are gathered from the members' own records, and the series may have further members that aren't given here. A pair of members is compared in the methods that have both. The methods disagree on it if two put it in opposite orders, each by more than any stated margin, and it's otherwise too close to tell if one is within that margin. Signs are counted likewise. A percentage is null where the mean size is within the margin. Agreement between methods doesn't show that they're right.", "quantities": [{"quantity": "the reaction's enthalpy at 298 K, in kJ/mol", "methods_and_checks": ["Single points in def2-TZVPD in PySCF, on ωB97X-D3(BJ) structures (or in a few cases ωB97X-V's) that the learned potential OrbMol-v2 proposed, with harmonic thermal terms. Each is one reaction of free molecules in the gas, which was listed by rule, and the pair may react faster in another way. Against measurements on small molecules, ωB97M-V missed three of our five marks. Its reaction enthalpies are off by 7 kJ/mol on average (8%) in 27 cases with no transition metal, which passed, and by 20 (24%) in 14 with one, which missed. Its 16 rates of abstraction are off threefold on average, which passed. Its 12 other rates are off twentyfold, and their changes between like cases by 106%, which missed. The worst are its only two of transition metals: Ti(NMe2)4 with NH3 is ten million times too slow, for no known reason, and Fe(CO)4 with H2, which changes spin, 20,000 times too fast. Its 20 activation energies are off by 7 kJ/mol (42%), which missed. In that order CCSD(T), which lacks that Ti case, is off by 6%, 16%, elevenfold, eightfold and 21%. Four more cases have no calculated rate. Nearly all the rates are of silanes and germanes, and none is of Mo, W, Ru, Rh or Ir, nor of an exchange between centres, a silylation, an addition to an oxo or a transfer of O. The second reactant is a small molecule that stands for one site of a surface, and its other groups only cap the bonds that would go on into the solid. It's free in the gas, so it lacks the solid's stiffness, crowding and neighbouring sites, and a cap that bends round and binds can set a value or a trend. Each molecule is taken as a monomer, though some dimerise, as many of Al's do. No site's model was checked against a measurement on a surface. So a small difference between two sites may be chance."], "members": [{"member": "a K centre, which is a threefold Si with an unpaired electron (silicon nitride, as Si(NH2)3): SiCl(CH3)3 + Si(NH2)3 → Si(CH3)3 + SiCl(NH2)3", "ωB97M-V": -6.0, "PW6B95-D3(BJ)": -4.9, "PBE0-D3(BJ)": -5.8, "r²SCAN-D4": -4.7}, {"member": "a carbosilane ring of two Si (a low-k SiOCH, as cyclo[CH2SiH2CH2SiH2]), at its Si–C: SiCl(CH3)3 + cyclo[CH2SiH2CH2SiH2] → Si(CH3)3(CH2SiH2CH2SiH2Cl)", "ωB97M-V": -77.6, "PW6B95-D3(BJ)": -72.0, "PBE0-D3(BJ)": -78.0, "r²SCAN-D4": -74.6}, {"member": "a fluoride (silica, as SiF(OSiH3)3), at its Si–F: SiCl(CH3)3 + SiF(OSiH3)3 → SiF(CH3)3 + SiCl(OSiH3)3", "ωB97M-V": 11.5, "PW6B95-D3(BJ)": 13.0, "PBE0-D3(BJ)": 13.0, "r²SCAN-D4": 11.2}, {"member": "a geminal silanol (silica, as Si(OH)2(OSiH3)2), at its H–OSi(OH)(OSiH3)2: SiCl(CH3)3 + Si(OH)2(OSiH3)2 → Si(CH3)3(OSi(OH)(OSiH3)2) + HCl", "ωB97M-V": -19.0, "PW6B95-D3(BJ)": -19.2, "PBE0-D3(BJ)": -14.5, "r²SCAN-D4": -17.4}, {"member": "a hydride (silica, as SiH(OSiH3)3), at its H–Si(OSiH3)3: SiCl(CH3)3 + SiH(OSiH3)3 → Si(CH3)3(Si(OSiH3)3) + HCl", "ωB97M-V": 129.1, "PW6B95-D3(BJ)": 122.1, "PBE0-D3(BJ)": 113.4, "r²SCAN-D4": 124.4}, {"member": "a hydride (silica, as SiH(OSiH3)3), at its Si–H: SiCl(CH3)3 + SiH(OSiH3)3 → SiH(CH3)3 + SiCl(OSiH3)3", "ωB97M-V": 10.6, "PW6B95-D3(BJ)": 12.0, "PBE0-D3(BJ)": 10.2, "r²SCAN-D4": 7.9}, {"member": "a hydride on nitride (silicon nitride, as SiH(NH2)3), at its Si–H: SiCl(CH3)3 + SiH(NH2)3 → SiH(CH3)3 + SiCl(NH2)3", "ωB97M-V": -1.6, "PW6B95-D3(BJ)": -1.7, "PBE0-D3(BJ)": -1.8, "r²SCAN-D4": -2.5}, {"member": "a hydroperoxide (silica, as Si(OOH)(OSiH3)3), at its H–OOSi(OSiH3)3: SiCl(CH3)3 + Si(OOH)(OSiH3)3 → Si(CH3)3(OOSi(OSiH3)3) + HCl", "ωB97M-V": -6.4, "PW6B95-D3(BJ)": -5.7, "PBE0-D3(BJ)": 0.5, "r²SCAN-D4": -5.3}, {"member": "a lone silanol (silica, as Si(OH)(OSiH3)3), at its H–OSi(OSiH3)3: SiCl(CH3)3 + Si(OH)(OSiH3)3 → Si(CH3)3(OSi(OSiH3)3) + HCl", "ωB97M-V": -20.6, "PW6B95-D3(BJ)": -21.3, "PBE0-D3(BJ)": -16.3, "r²SCAN-D4": -19.0}, {"member": "a lone silanol (silica, as Si(OH)(OSiH3)3), at its Si–OH: SiCl(CH3)3 + Si(OH)(OSiH3)3 → Si(OH)(CH3)3 + SiCl(OSiH3)3", "note": "Its own record has doubts.", "ωB97M-V": 23.2, "PW6B95-D3(BJ)": 23.4, "PBE0-D3(BJ)": 24.0, "r²SCAN-D4": 23.4}, {"member": "a lone silanol, in its smallest model (silica, as SiH3OH), at its H–OSiH3: SiCl(CH3)3 + SiH3OH → Si(CH3)3(OSiH3) + HCl", "ωB97M-V": -12.6, "PW6B95-D3(BJ)": -11.6, "PBE0-D3(BJ)": -7.2, "r²SCAN-D4": -11.9}, {"member": "a methoxy group (silica, as Si(OCH3)(OSiH3)3), at its C–OSi(OSiH3)3: SiCl(CH3)3 + Si(OCH3)(OSiH3)3 → Si(CH3)3(OSi(OSiH3)3) + CH3Cl", "note": "Its own record has doubts.", "ωB97M-V": -42.5, "PW6B95-D3(BJ)": -43.9, "PBE0-D3(BJ)": -40.2, "r²SCAN-D4": -41.8}, {"member": "a methoxy group (silica, as Si(OCH3)(OSiH3)3), at its Si–OCH3: SiCl(CH3)3 + Si(OCH3)(OSiH3)3 → Si(CH3)3(OCH3) + SiCl(OSiH3)3", "ωB97M-V": 24.4, "PW6B95-D3(BJ)": 24.7, "PBE0-D3(BJ)": 25.1, "r²SCAN-D4": 24.5}, {"member": "a methyl (a low-k SiOCH, as Si(CH3)(OSiH3)3), at its Si–CH3: SiCl(CH3)3 + Si(CH3)(OSiH3)3 → Si(CH3)4 + SiCl(OSiH3)3", "ωB97M-V": 23.0, "PW6B95-D3(BJ)": 25.2, "PBE0-D3(BJ)": 23.1, "r²SCAN-D4": 21.4}, {"member": "a pair of neighbouring silanols (silica, as HOSiH2OSiH2OH), at its H–OSiH2OSiH2OH: SiCl(CH3)3 + HOSiH2OSiH2OH → Si(CH3)3(OSiH2OSiH2OH) + HCl", "ωB97M-V": -16.6, "PW6B95-D3(BJ)": -18.0, "PBE0-D3(BJ)": -12.0, "r²SCAN-D4": -15.1}, {"member": "a phenolic hydroxyl (an oxidised carbon mask, or a resist, as C6H5OH), at its H–OC6H5: SiCl(CH3)3 + C6H5OH → Si(CH3)3(OC6H5) + HCl", "ωB97M-V": 5.2, "PW6B95-D3(BJ)": 8.4, "PBE0-D3(BJ)": 12.7, "r²SCAN-D4": 9.0}, {"member": "a silanol beside a fluoride (silica, as SiF(OH)(OSiH3)2), at its H–OSiF(OSiH3)2: SiCl(CH3)3 + SiF(OH)(OSiH3)2 → Si(CH3)3(OSiF(OSiH3)2) + HCl", "ωB97M-V": -19.7, "PW6B95-D3(BJ)": -20.8, "PBE0-D3(BJ)": -15.4, "r²SCAN-D4": -17.7}, {"member": "a silanol beside a methyl (a low-k SiOCH, as Si(OH)(CH3)(OSiH3)2), at its H–OSi(CH3)(OSiH3)2: SiCl(CH3)3 + Si(OH)(CH3)(OSiH3)2 → Si(CH3)(OSiH3)2(OSi(CH3)3) + HCl", "ωB97M-V": -21.1, "PW6B95-D3(BJ)": -23.1, "PBE0-D3(BJ)": -16.2, "r²SCAN-D4": -18.7}, {"member": "a silanol on nitride (silicon nitride, as Si(OH)(NH2)3), at its H–OSi(NH2)3: SiCl(CH3)3 + Si(OH)(NH2)3 → Si(CH3)3(OSi(NH2)3) + HCl", "ωB97M-V": -14.2, "PW6B95-D3(BJ)": -13.7, "PBE0-D3(BJ)": -8.5, "r²SCAN-D4": -12.6}, {"member": "a silanone, which is an Si=O (silica, as Si(O)(OSiH3)2), at its Si–O: SiCl(CH3)3 + Si(O)(OSiH3)2 → Si(CH3)3(OSiCl(OSiH3)2)", "ωB97M-V": -305.7, "PW6B95-D3(BJ)": -303.6, "PBE0-D3(BJ)": -306.0, "r²SCAN-D4": -302.8}, {"member": "a silazane ring of two Si (silicon nitride, as cyclo[NHSiH2NHSiH2]), at its H–cyclo[NSiH2NHSiH2]: SiCl(CH3)3 + cyclo[NHSiH2NHSiH2] → Si(CH3)3(cyclo[NSiH2NHSiH2]) + HCl", "note": "Its own record has doubts.", "ωB97M-V": 28.1, "PW6B95-D3(BJ)": 29.2, "PBE0-D3(BJ)": 28.6, "r²SCAN-D4": 30.0}, {"member": "a silazane ring of two Si (silicon nitride, as cyclo[NHSiH2NHSiH2]), at its Si–N: SiCl(CH3)3 + cyclo[NHSiH2NHSiH2] → Si(CH3)3(NHSiH2NHSiH2Cl)", "note": "Its own record has doubts.", "ωB97M-V": -95.0, "PW6B95-D3(BJ)": -88.1, "PBE0-D3(BJ)": -96.4, "r²SCAN-D4": -95.7}, {"member": "a siloxane ring of four Si (silica, as cyclo[OSiH2OSiH2OSiH2OSiH2]), at its Si–O: SiCl(CH3)3 + cyclo[OSiH2OSiH2OSiH2OSiH2] → Si(CH3)3(OSiH2OSiH2OSiH2OSiH2Cl)", "ωB97M-V": -9.0, "PW6B95-D3(BJ)": -11.9, "PBE0-D3(BJ)": -9.9, "r²SCAN-D4": -6.7}, {"member": "a siloxane ring of three Si (silica, as cyclo[OSiH2OSiH2OSiH2]), at its Si–O: SiCl(CH3)3 + cyclo[OSiH2OSiH2OSiH2] → Si(CH3)3(OSiH2OSiH2OSiH2Cl)", "note": "Its own record has doubts.", "ωB97M-V": -22.6, "PW6B95-D3(BJ)": -23.4, "PBE0-D3(BJ)": -24.9, "r²SCAN-D4": -22.6}, {"member": "a siloxane ring of two Si (silica, as cyclo[OSiH2OSiH2]), at its Si–O: SiCl(CH3)3 + cyclo[OSiH2OSiH2] → Si(CH3)3(OSiH2OSiH2Cl)", "ωB97M-V": -136.6, "PW6B95-D3(BJ)": -133.6, "PBE0-D3(BJ)": -136.9, "r²SCAN-D4": -138.2}, {"member": "a twofold Si, which is a silylene (silica, as SiH3OSiOSiH3): SiCl(CH3)3 + SiH3OSiOSiH3 → Si(CH3)3(SiCl(OSiH3)2)", "ωB97M-V": -118.3, "PW6B95-D3(BJ)": -129.0, "PBE0-D3(BJ)": -147.3, "r²SCAN-D4": -147.0}, {"member": "an E′ centre, which is a threefold Si with an unpaired electron (silica, as Si(OSiH3)3): SiCl(CH3)3 + Si(OSiH3)3 → Si(CH3)3 + SiCl(OSiH3)3", "ωB97M-V": -5.6, "PW6B95-D3(BJ)": -5.2, "PBE0-D3(BJ)": -6.4, "r²SCAN-D4": -4.1}, {"member": "an amino group (silicon nitride, as Si(NH2)4), at its H–NHSi(NH2)3: SiCl(CH3)3 + Si(NH2)4 → Si(CH3)3(NHSi(NH2)3) + HCl", "ωB97M-V": 41.3, "PW6B95-D3(BJ)": 42.7, "PBE0-D3(BJ)": 43.8, "r²SCAN-D4": 44.7}, {"member": "an amino group (silicon nitride, as Si(NH2)4), at its Si–NH2: SiCl(CH3)3 + Si(NH2)4 → Si(CH3)3(NH2) + SiCl(NH2)3", "ωB97M-V": 15.1, "PW6B95-D3(BJ)": 15.2, "PBE0-D3(BJ)": 15.4, "r²SCAN-D4": 15.5}, {"member": "an amino group on oxide (silicon oxynitride, as Si(NH2)(OSiH3)3), at its H–NHSi(OSiH3)3: SiCl(CH3)3 + Si(NH2)(OSiH3)3 → Si(CH3)3(NHSi(OSiH3)3) + HCl", "ωB97M-V": 34.1, "PW6B95-D3(BJ)": 34.3, "PBE0-D3(BJ)": 35.4, "r²SCAN-D4": 37.8}, {"member": "an amino group on oxide (silicon oxynitride, as Si(NH2)(OSiH3)3), at its Si–NH2: SiCl(CH3)3 + Si(NH2)(OSiH3)3 → Si(CH3)3(NH2) + SiCl(OSiH3)3", "ωB97M-V": 27.2, "PW6B95-D3(BJ)": 27.7, "PBE0-D3(BJ)": 28.1, "r²SCAN-D4": 27.0}, {"member": "an imide bridge (silicon nitride, as SiH3NHSiH3), at its H–N(SiH3)2: SiCl(CH3)3 + SiH3NHSiH3 → Si(CH3)3(N(SiH3)2) + HCl", "ωB97M-V": 36.5, "PW6B95-D3(BJ)": 37.0, "PBE0-D3(BJ)": 38.0, "r²SCAN-D4": 39.8}, {"member": "an oxygen vacancy, which is an Si–Si bond (silica, as Si(OH)3(Si(OH)3)), at its Si–Si(OH)3: SiCl(CH3)3 + Si(OH)3(Si(OH)3) → Si(CH3)3(Si(OH)3) + SiCl(OH)3", "ωB97M-V": 10.0, "PW6B95-D3(BJ)": 9.3, "PBE0-D3(BJ)": 7.8, "r²SCAN-D4": 7.8}, {"member": "boron's hydroxyl (silica, as B(OH)(OSiH3)2), at its H–OB(OSiH3)2: SiCl(CH3)3 + B(OH)(OSiH3)2 → Si(CH3)3(OB(OSiH3)2) + HCl", "ωB97M-V": -5.0, "PW6B95-D3(BJ)": -3.3, "PBE0-D3(BJ)": 1.4, "r²SCAN-D4": -3.4}], "agreement": {"margin": 4.0, "all methods": {"on_each_member's_sign": {"agree": 31, "disagree": 0, "too_close_to_tell": 3}, "on_each_pair's_order": {"agree": 503, "disagree": 2, "too_close_to_tell": 56}}, "PW6B95-D3(BJ) against ωB97M-V": {"on_each_member's_sign": {"agree": 32, "disagree": 0, "too_close_to_tell": 2}, "on_each_pair's_order": {"agree": 512, "disagree": 0, "too_close_to_tell": 49}, "mean_difference": 0.194, "mean_absolute_difference_as_percent_of_the_mean_size": 4.7, "mean_absolute_difference_in_changes_between_members_as_percent_of_their_mean_size": 4.6}, "PBE0-D3(BJ) against ωB97M-V": {"on_each_member's_sign": {"agree": 31, "disagree": 0, "too_close_to_tell": 3}, "on_each_pair's_order": {"agree": 507, "disagree": 2, "too_close_to_tell": 52}, "mean_difference": 0.388, "mean_absolute_difference_as_percent_of_the_mean_size": 8.8, "mean_absolute_difference_in_changes_between_members_as_percent_of_their_mean_size": 8.6}, "r²SCAN-D4 against ωB97M-V": {"on_each_member's_sign": {"agree": 32, "disagree": 0, "too_close_to_tell": 2}, "on_each_pair's_order": {"agree": 513, "disagree": 1, "too_close_to_tell": 47}, "mean_difference": -0.0294, "mean_absolute_difference_as_percent_of_the_mean_size": 6.3, "mean_absolute_difference_in_changes_between_members_as_percent_of_their_mean_size": 5.9}}}, {"quantity": "the enthalpy of the fastest path's highest saddle over the free reactants at 298 K, in kJ/mol", "methods_and_checks": ["Single points in def2-TZVPD in PySCF, on ωB97X-D3(BJ) structures (or in a few cases ωB97X-V's) that the learned potential OrbMol-v2 proposed, with harmonic thermal terms. Each is one reaction of free molecules in the gas, which was listed by rule, and the pair may react faster in another way. Against measurements on small molecules, ωB97M-V missed three of our five marks. Its reaction enthalpies are off by 7 kJ/mol on average (8%) in 27 cases with no transition metal, which passed, and by 20 (24%) in 14 with one, which missed. Its 16 rates of abstraction are off threefold on average, which passed. Its 12 other rates are off twentyfold, and their changes between like cases by 106%, which missed. The worst are its only two of transition metals: Ti(NMe2)4 with NH3 is ten million times too slow, for no known reason, and Fe(CO)4 with H2, which changes spin, 20,000 times too fast. Its 20 activation energies are off by 7 kJ/mol (42%), which missed. In that order CCSD(T), which lacks that Ti case, is off by 6%, 16%, elevenfold, eightfold and 21%. Four more cases have no calculated rate. Nearly all the rates are of silanes and germanes, and none is of Mo, W, Ru, Rh or Ir, nor of an exchange between centres, a silylation, an addition to an oxo or a transfer of O. The second reactant is a small molecule that stands for one site of a surface, and its other groups only cap the bonds that would go on into the solid. It's free in the gas, so it lacks the solid's stiffness, crowding and neighbouring sites, and a cap that bends round and binds can set a value or a trend. Each molecule is taken as a monomer, though some dimerise, as many of Al's do. No site's model was checked against a measurement on a surface. So a small difference between two sites may be chance."], "members": [{"member": "a K centre, which is a threefold Si with an unpaired electron (silicon nitride, as Si(NH2)3): SiCl(CH3)3 + Si(NH2)3 → Si(CH3)3 + SiCl(NH2)3", "ωB97M-V": 53.8, "PW6B95-D3(BJ)": 43.0, "PBE0-D3(BJ)": 42.6, "r²SCAN-D4": 44.2}, {"member": "a carbosilane ring of two Si (a low-k SiOCH, as cyclo[CH2SiH2CH2SiH2]), at its Si–C: SiCl(CH3)3 + cyclo[CH2SiH2CH2SiH2] → Si(CH3)3(CH2SiH2CH2SiH2Cl)", "ωB97M-V": 191.7, "PW6B95-D3(BJ)": 182.5, "PBE0-D3(BJ)": 188.4, "r²SCAN-D4": 196.2}, {"member": "a fluoride (silica, as SiF(OSiH3)3), at its Si–F: SiCl(CH3)3 + SiF(OSiH3)3 → SiF(CH3)3 + SiCl(OSiH3)3", "ωB97M-V": 142.1, "PW6B95-D3(BJ)": 142.5, "PBE0-D3(BJ)": 152.7, "r²SCAN-D4": 151.4}, {"member": "a geminal silanol (silica, as Si(OH)2(OSiH3)2), at its H–OSi(OH)(OSiH3)2: SiCl(CH3)3 + Si(OH)2(OSiH3)2 → Si(CH3)3(OSi(OH)(OSiH3)2) + HCl", "ωB97M-V": 93.0, "PW6B95-D3(BJ)": 90.1, "PBE0-D3(BJ)": 97.1, "r²SCAN-D4": 95.7}, {"member": "a hydride (silica, as SiH(OSiH3)3), at its H–Si(OSiH3)3: SiCl(CH3)3 + SiH(OSiH3)3 → Si(CH3)3(Si(OSiH3)3) + HCl", "ωB97M-V": 233.9, "PW6B95-D3(BJ)": 220.8, "PBE0-D3(BJ)": 207.4, "r²SCAN-D4": 206.6}, {"member": "a hydride (silica, as SiH(OSiH3)3), at its Si–H: SiCl(CH3)3 + SiH(OSiH3)3 → SiH(CH3)3 + SiCl(OSiH3)3", "ωB97M-V": 164.3, "PW6B95-D3(BJ)": 155.5, "PBE0-D3(BJ)": 158.4, "r²SCAN-D4": 160.2}, {"member": "a hydride on nitride (silicon nitride, as SiH(NH2)3), at its Si–H: SiCl(CH3)3 + SiH(NH2)3 → SiH(CH3)3 + SiCl(NH2)3", "ωB97M-V": 141.2, "PW6B95-D3(BJ)": 133.5, "PBE0-D3(BJ)": 133.7, "r²SCAN-D4": 133.4}, {"member": "a hydroperoxide (silica, as Si(OOH)(OSiH3)3), at its H–OOSi(OSiH3)3: SiCl(CH3)3 + Si(OOH)(OSiH3)3 → Si(CH3)3(OOSi(OSiH3)3) + HCl", "ωB97M-V": 98.9, "PW6B95-D3(BJ)": 98.0, "PBE0-D3(BJ)": 96.4, "r²SCAN-D4": 93.7}, {"member": "a lone silanol (silica, as Si(OH)(OSiH3)3), at its H–OSi(OSiH3)3: SiCl(CH3)3 + Si(OH)(OSiH3)3 → Si(CH3)3(OSi(OSiH3)3) + HCl", "ωB97M-V": 95.9, "PW6B95-D3(BJ)": 93.0, "PBE0-D3(BJ)": 95.3, "r²SCAN-D4": 97.3}, {"member": "a lone silanol (silica, as Si(OH)(OSiH3)3), at its Si–OH: SiCl(CH3)3 + Si(OH)(OSiH3)3 → Si(OH)(CH3)3 + SiCl(OSiH3)3", "note": "Its own record has doubts.", "ωB97M-V": 89.7, "PW6B95-D3(BJ)": 87.1, "PBE0-D3(BJ)": 94.2, "r²SCAN-D4": 96.0}, {"member": "a lone silanol, in its smallest model (silica, as SiH3OH), at its H–OSiH3: SiCl(CH3)3 + SiH3OH → Si(CH3)3(OSiH3) + HCl", "ωB97M-V": 100.9, "PW6B95-D3(BJ)": 101.1, "PBE0-D3(BJ)": 101.1, "r²SCAN-D4": 101.1}, {"member": "a methoxy group (silica, as Si(OCH3)(OSiH3)3), at its C–OSi(OSiH3)3: SiCl(CH3)3 + Si(OCH3)(OSiH3)3 → Si(CH3)3(OSi(OSiH3)3) + CH3Cl", "note": "Its own record has doubts.", "ωB97M-V": 224.4, "PW6B95-D3(BJ)": 212.8, "PBE0-D3(BJ)": 229.5, "r²SCAN-D4": 211.0}, {"member": "a methoxy group (silica, as Si(OCH3)(OSiH3)3), at its Si–OCH3: SiCl(CH3)3 + Si(OCH3)(OSiH3)3 → Si(CH3)3(OCH3) + SiCl(OSiH3)3", "ωB97M-V": 102.9, "PW6B95-D3(BJ)": 101.5, "PBE0-D3(BJ)": 111.4, "r²SCAN-D4": 113.1}, {"member": "a methyl (a low-k SiOCH, as Si(CH3)(OSiH3)3), at its Si–CH3: SiCl(CH3)3 + Si(CH3)(OSiH3)3 → Si(CH3)4 + SiCl(OSiH3)3", "ωB97M-V": 221.4, "PW6B95-D3(BJ)": 217.3, "PBE0-D3(BJ)": 213.1, "r²SCAN-D4": 215.4}, {"member": "a pair of neighbouring silanols (silica, as HOSiH2OSiH2OH), at its H–OSiH2OSiH2OH: SiCl(CH3)3 + HOSiH2OSiH2OH → Si(CH3)3(OSiH2OSiH2OH) + HCl", "note": "The proton passes straight from the first OH. ", "ωB97M-V": 80.6, "PW6B95-D3(BJ)": 81.1, "PBE0-D3(BJ)": 79.6, "r²SCAN-D4": 80.8}, {"member": "a phenolic hydroxyl (an oxidised carbon mask, or a resist, as C6H5OH), at its H–OC6H5: SiCl(CH3)3 + C6H5OH → Si(CH3)3(OC6H5) + HCl", "ωB97M-V": 103.9, "PW6B95-D3(BJ)": 108.3, "PBE0-D3(BJ)": 107.6, "r²SCAN-D4": 106.9}, {"member": "a silanol beside a fluoride (silica, as SiF(OH)(OSiH3)2), at its H–OSiF(OSiH3)2: SiCl(CH3)3 + SiF(OH)(OSiH3)2 → Si(CH3)3(OSiF(OSiH3)2) + HCl", "ωB97M-V": 101.9, "PW6B95-D3(BJ)": 99.8, "PBE0-D3(BJ)": 101.5, "r²SCAN-D4": 102.7}, {"member": "a silanol beside a methyl (a low-k SiOCH, as Si(OH)(CH3)(OSiH3)2), at its H–OSi(CH3)(OSiH3)2: SiCl(CH3)3 + Si(OH)(CH3)(OSiH3)2 → Si(CH3)(OSiH3)2(OSi(CH3)3) + HCl", "ωB97M-V": 94.2, "PW6B95-D3(BJ)": 91.6, "PBE0-D3(BJ)": 93.6, "r²SCAN-D4": 95.3}, {"member": "a silanol on nitride (silicon nitride, as Si(OH)(NH2)3), at its H–OSi(NH2)3: SiCl(CH3)3 + Si(OH)(NH2)3 → Si(CH3)3(OSi(NH2)3) + HCl", "ωB97M-V": 86.3, "PW6B95-D3(BJ)": 86.4, "PBE0-D3(BJ)": 89.2, "r²SCAN-D4": 89.3}, {"member": "a silanone, which is an Si=O (silica, as Si(O)(OSiH3)2), at its Si–O: SiCl(CH3)3 + Si(O)(OSiH3)2 → Si(CH3)3(OSiCl(OSiH3)2)", "note": "Its path has no saddle, so no barrier was found beyond the reaction's own enthalpy."}, {"member": "a silazane ring of two Si (silicon nitride, as cyclo[NHSiH2NHSiH2]), at its H–cyclo[NSiH2NHSiH2]: SiCl(CH3)3 + cyclo[NHSiH2NHSiH2] → Si(CH3)3(cyclo[NSiH2NHSiH2]) + HCl", "note": "Its own record has doubts.", "ωB97M-V": 105.6, "PW6B95-D3(BJ)": 104.6, "PBE0-D3(BJ)": 101.7, "r²SCAN-D4": 107.5}, {"member": "a silazane ring of two Si (silicon nitride, as cyclo[NHSiH2NHSiH2]), at its Si–N: SiCl(CH3)3 + cyclo[NHSiH2NHSiH2] → Si(CH3)3(NHSiH2NHSiH2Cl)", "note": "Its own record has doubts.", "ωB97M-V": 85.8, "PW6B95-D3(BJ)": 81.9, "PBE0-D3(BJ)": 81.0, "r²SCAN-D4": 87.4}, {"member": "a siloxane ring of four Si (silica, as cyclo[OSiH2OSiH2OSiH2OSiH2]), at its Si–O: SiCl(CH3)3 + cyclo[OSiH2OSiH2OSiH2OSiH2] → Si(CH3)3(OSiH2OSiH2OSiH2OSiH2Cl)", "ωB97M-V": 127.9, "PW6B95-D3(BJ)": 123.3, "PBE0-D3(BJ)": 133.9, "r²SCAN-D4": 138.8}, {"member": "a siloxane ring of three Si (silica, as cyclo[OSiH2OSiH2OSiH2]), at its Si–O: SiCl(CH3)3 + cyclo[OSiH2OSiH2OSiH2] → Si(CH3)3(OSiH2OSiH2OSiH2Cl)", "note": "Its own record has doubts.", "ωB97M-V": 137.8, "PW6B95-D3(BJ)": 134.8, "PBE0-D3(BJ)": 137.8, "r²SCAN-D4": 143.6}, {"member": "a siloxane ring of two Si (silica, as cyclo[OSiH2OSiH2]), at its Si–O: SiCl(CH3)3 + cyclo[OSiH2OSiH2] → Si(CH3)3(OSiH2OSiH2Cl)", "ωB97M-V": 66.0, "PW6B95-D3(BJ)": 62.5, "PBE0-D3(BJ)": 64.0, "r²SCAN-D4": 67.4}, {"member": "a twofold Si, which is a silylene (silica, as SiH3OSiOSiH3): SiCl(CH3)3 + SiH3OSiOSiH3 → Si(CH3)3(SiCl(OSiH3)2)", "ωB97M-V": 64.5, "PW6B95-D3(BJ)": 54.3, "PBE0-D3(BJ)": 43.6, "r²SCAN-D4": 42.6}, {"member": "an E′ centre, which is a threefold Si with an unpaired electron (silica, as Si(OSiH3)3): SiCl(CH3)3 + Si(OSiH3)3 → Si(CH3)3 + SiCl(OSiH3)3", "ωB97M-V": 57.3, "PW6B95-D3(BJ)": 44.5, "PBE0-D3(BJ)": 45.8, "r²SCAN-D4": 51.4}, {"member": "an amino group (silicon nitride, as Si(NH2)4), at its H–NHSi(NH2)3: SiCl(CH3)3 + Si(NH2)4 → Si(CH3)3(NHSi(NH2)3) + HCl", "ωB97M-V": 71.3, "PW6B95-D3(BJ)": 70.9, "PBE0-D3(BJ)": 69.7, "r²SCAN-D4": 73.4}, {"member": "an amino group (silicon nitride, as Si(NH2)4), at its Si–NH2: SiCl(CH3)3 + Si(NH2)4 → Si(CH3)3(NH2) + SiCl(NH2)3", "ωB97M-V": 71.4, "PW6B95-D3(BJ)": 70.9, "PBE0-D3(BJ)": 69.7, "r²SCAN-D4": 73.4}, {"member": "an amino group on oxide (silicon oxynitride, as Si(NH2)(OSiH3)3), at its H–NHSi(OSiH3)3: SiCl(CH3)3 + Si(NH2)(OSiH3)3 → Si(CH3)3(NHSi(OSiH3)3) + HCl", "ωB97M-V": 72.8, "PW6B95-D3(BJ)": 67.3, "PBE0-D3(BJ)": 73.2, "r²SCAN-D4": 78.4}, {"member": "an amino group on oxide (silicon oxynitride, as Si(NH2)(OSiH3)3), at its Si–NH2: SiCl(CH3)3 + Si(NH2)(OSiH3)3 → Si(CH3)3(NH2) + SiCl(OSiH3)3", "ωB97M-V": 72.7, "PW6B95-D3(BJ)": 67.3, "PBE0-D3(BJ)": 73.1, "r²SCAN-D4": 78.3}, {"member": "an imide bridge (silicon nitride, as SiH3NHSiH3), at its H–N(SiH3)2: SiCl(CH3)3 + SiH3NHSiH3 → Si(CH3)3(N(SiH3)2) + HCl", "ωB97M-V": 117.9, "PW6B95-D3(BJ)": 115.8, "PBE0-D3(BJ)": 114.3, "r²SCAN-D4": 119.9}, {"member": "an oxygen vacancy, which is an Si–Si bond (silica, as Si(OH)3(Si(OH)3)), at its Si–Si(OH)3: SiCl(CH3)3 + Si(OH)3(Si(OH)3) → Si(CH3)3(Si(OH)3) + SiCl(OH)3", "note": "The highest saddle is also held by another of the model's groups (Cl–H 2.10 Å, order 0.14). Unless that is a neighbouring group of the site itself, a surface may not offer it, so the saddle may lie too low.", "ωB97M-V": 204.3, "PW6B95-D3(BJ)": 187.5, "PBE0-D3(BJ)": 195.0, "r²SCAN-D4": 186.7}, {"member": "boron's hydroxyl (silica, as B(OH)(OSiH3)2), at its H–OB(OSiH3)2: SiCl(CH3)3 + B(OH)(OSiH3)2 → Si(CH3)3(OB(OSiH3)2) + HCl", "ωB97M-V": 119.9, "PW6B95-D3(BJ)": 121.1, "PBE0-D3(BJ)": 120.4, "r²SCAN-D4": 119.1}], "agreement": {"margin": 4.0, "all methods": {"on_each_member's_sign": {"agree": 33, "disagree": 0}, "on_each_pair's_order": {"agree": 475, "disagree": 7, "too_close_to_tell": 46}}, "PW6B95-D3(BJ) against ωB97M-V": {"on_each_member's_sign": {"agree": 33, "disagree": 0}, "on_each_pair's_order": {"agree": 491, "disagree": 0, "too_close_to_tell": 37}, "mean_difference": -4.35, "mean_absolute_difference_as_percent_of_the_mean_size": 4.1, "mean_absolute_difference_in_changes_between_members_as_percent_of_their_mean_size": 10.0}, "PBE0-D3(BJ) against ωB97M-V": {"on_each_member's_sign": {"agree": 33, "disagree": 0}, "on_each_pair's_order": {"agree": 481, "disagree": 2, "too_close_to_tell": 45}, "mean_difference": -2.43, "mean_absolute_difference_as_percent_of_the_mean_size": 4.6, "mean_absolute_difference_in_changes_between_members_as_percent_of_their_mean_size": 14.8}, "r²SCAN-D4 against ωB97M-V": {"on_each_member's_sign": {"agree": 33, "disagree": 0}, "on_each_pair's_order": {"agree": 482, "disagree": 5, "too_close_to_tell": 41}, "mean_difference": -1.15, "mean_absolute_difference_as_percent_of_the_mean_size": 5.3, "mean_absolute_difference_in_changes_between_members_as_percent_of_their_mean_size": 16.9}}}]}